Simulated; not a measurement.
{"formula": "Lu5As2O10Cl", "space_group": "C2/m", "property": "effective masses", "method": {"name": "r²SCAN without spin–orbit coupling or phonons, as the bare bands' conductivity masses, averaged over each edge's carriers at 300 K", "program": "The DFT code and BoltzTraP2 26.3.1", "known_error": "We have no test on bands as narrow as its holes', whose masses depend strongly on the functional, and whose real carriers often hop as small polarons, while in our tests the electrons' masses of 12 semiconductors were 8% off HSE06's."}, "notes": ["A carrier's mass is the harmonic mean over directions.", "The distance to the next band is the least at one k-point, among the states within 0.1 eV of the edge.", "r²SCAN puts lutetium's filled 4f level too high, so it may form the valence top here or mix into it, where a real crystal's doesn't.", "Coordinates of k are in the reciprocal axes of the conventional cell.", "The remaining notes are on the crystal's structure and ground state.", "The gap in r²SCAN is typically 20 to 30% too narrow, by our tests."], "values": {"electron_mass_mₑ": 1.7, "electron_masses_by_direction_mₑ": {"at 5° from the normal to the ab plane": 1.1, "along b": 1.4, "at 5° from a": 5.9}, "electron_density_of_states_mass_mₑ": 1.9, "effective_density_of_conduction_states_at_300_K_per_cm3": 6.7e+19, "conduction_bottom_at": "zone-boundary point k = (1, 0, −0.5)", "distance_to_the_next_conduction_band_eV": 0.53, "hole_mass_mₑ": 3.2, "hole_masses_by_direction_mₑ": {"at 8° from a": 1.4, "at 8° from the normal to the ab plane": 10, "along b": 12}, "hole_density_of_states_mass_mₑ": 6.1, "effective_density_of_valence_states_at_300_K_per_cm3": 3.8e+20, "valence_top_at": "Γ", "distance_to_the_next_valence_band_eV": 0.65}, "structure": {"cell": {"a": 11.693, "b": 5.44, "c": 8.525, "beta": 114.33}, "sites": [["Lu", "2a", 0, 0, 0], ["Lu", "4i", 0.2605, 0, 0.8846], ["Lu", "4i", 0.4977, 0, 0.2898], ["As", "4i", 0.2139, 0, 0.3966], ["O", "4i", 0.3689, 0, 0.4147], ["O", "8j", 0.1199, 0.2519, 0.9092], ["O", "8j", 0.1408, 0.24, 0.2399], ["Cl", "2c", 0, 0, 0.5]], "relaxed_in": "r²SCAN", "starting_structure": "a guess, made by putting other elements into another crystal's structure, and relaxing or resizing it with learned potentials"}, "ground_state": {"method": "r²SCAN", "program": "dft", "energy_above_hull_meV_per_atom": 7, "magnetic_order": "none"}, "run_times": {"this_property": ["r²SCAN single point with band energies, 5 runs (18 atoms, 45 k-points): from 15 s (bands at 300 k-points) to 74 s (bands at 320 k-points) on 16 vCPUs, summing to 3.3 min.", "r²SCAN single point with band energies (18 atoms, 45 k-points, bands at 1 k-point): 21 s on 4 vCPUs (Intel Xeon).", "BoltzTraP2, band interpolation and Boltzmann transport (18 atoms, 3 bands, 586 irreducible k-points): 6 s on 4 vCPUs (AMD EPYC).", "Together these used 54 vCPU-minutes."]}}